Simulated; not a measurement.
{"material": "P6/mmm NbAu₂(11-20) on P2₁/m Zn₃Mo₂O₉(001)", "family": "metals on semiconductors and insulators", "design": {"substrate": "Zn3Mo2O9", "film": "NbAu2", "fit": 1}, "method": "One abrupt interface between two stoichiometric slabs in vacuum, at 0 K, with the film strained to the substrate. Indices are on the axes of each space group's standard setting. Each crystal was relaxed beforehand in r²SCAN+rVV10 in VASP. The learned potential PET-MAD ranked its faces and endings, and with D3 chose the arrangement, and but for magnetic metals and some other magnets set the film's thinning and inner displacements and each slab's far face, which DFT holds as they are. r²SCAN+rVV10 in our DFT code (PAW, 480 eV, dipole correction) relaxed up to 6 Å on each side of the interface, and the same atoms of each slab alone, for up to three pairs of endings. The values are those of the pair with the highest work of separation less the cost of its two cuts, which is the potential's less what the bare slabs gain in DFT. Band edges are those of the unstrained bulk crystals in HSE06, plus any spin–orbit shift from r²SCAN in VASP, lined up by the atoms' potentials in each slab's middle, and followed to the interface along any field there.", "check_against_measurements": {"summary": "The barriers were compared with published measurements on 249 pairs, whatever face was measured and with a pair's two barriers related by its measured gap, and were 0.45 eV off for electrons and 0.53 for holes (root mean square), with the largest misses on wide gaps. Their differences between two substrates under one metal beat predicting none, though for electrons only narrowly without the gaps of over 5 eV, but those between two metals on one substrate didn't: they were 0.44 eV off against 0.38, though 70% of those measured at 0.2 eV or more had the right sign. The works were compared with those of 62 pairs, mostly from liquid drops on ceramics or glass and then raised by 28% (the median by which the solid metals' calculated surface energies exceed their liquids' measured surface tensions), and were 0.76 J/m² too high on average, most of all on nitrides, SiC and diamond, and their differences were worse than predicting none (1.04 against 0.54 J/m²). The dipole is unchecked. Where two metals' barriers were calculated to differ by 0.65 eV or more, the measured difference was typically a third of that, so a ranking of metals is the calculation's, and may not hold in real contacts. The 25 electron barriers that were calculated at 0.6 eV or less, with 1.5 eV or more for holes, were 0.5 eV too low on average. About a fifth of the library was added after this comparison: most of its magnets, ordered alloys and semimetals, every crystal of over 24 atoms, and those with Pr, Nd or a noble gas. Eleven electron barriers with those metals, seven of them Cr's, were then 0.77 eV off, or 0.43 without Cr on BN, which was 2.2 eV too low. Three more were stopped unfinished.", "properties": {"electron barrier": {"bar": "missed, with an error in a change of substrate of 0.63 eV, against a bar of 0.40 and 1.31 for predicting no change", "least_change_taken_as_resolved": "0.65 eV"}, "hole barrier": {"bar": "missed, with an error in a change of substrate of 0.80 eV, against a bar of 0.40 and 1.71 for predicting no change", "least_change_taken_as_resolved": "0.8 eV"}}, "failed": {"a barrier's change between two metals on one substrate": "an error of 0.44 eV, against a bar of 0.40 and 0.38 for predicting no change", "work of separation": "an error in a change of 1.04 J/m², against a bar of 0.45 and 0.54 for predicting no change"}}, "known_limit": "Against measurements of liquid metals on crystals with a gap, this method's works of separation did worse than predicting no change. They are those of ideal, clean faces, and can be many times the measured ones, above all on diamond, SiC and nitrides.", "warnings": ["Only those faces of Zn₃Mo₂O₉ that have small cells were tried, so it may have one of lower energy.", "Nothing tests how far the two crystals would react in time, or whether this interface could be grown. Other faces, endings or oxygen contents can give very different values."], "caution": "Some of these results are doubtful; see the notes after them.", "substrate": {"formula": "Zn3Mo2O9", "space_group": "P2_1/m", "lattice_lengths_A": [7.721, 7.091, 8.348], "face": "(001)", "cells_in_the_ending": 1, "outer_planes_before_relaxing": "O, Zn₂O₄ at 0.4 Å, Mo₂O at 0.9 Å, O₂ at 2.4 Å", "on_the_relaxed_bare_face": "each element's outermost atom lies at a depth of 0.0 Å for O, 0.5 Å for Zn and 0.8 Å for Mo", "hse06_gap_eV": 4.4, "r2scan_rvv10_gap_without_spin_orbit_coupling_eV": 3.17, "spin_orbit_coupling_included": true, "bare_ionisation_energy_eV": 7.6, "bare_electron_affinity_eV": 3.19}, "film": {"formula": "NbAu2", "space_group": "P6/mmm", "lattice_lengths_A": [4.65, 4.65, 2.733], "face": "(11-20)", "cells_in_the_ending": 1, "outer_planes_before_relaxing": "NbAu₂, NbAu₂ at 2.3 Å", "on_the_relaxed_bare_face": "each element's outermost atom lies at a depth of 0.0 Å for Au and 0.4 Å for Nb", "note": "The lattice lengths are the unstrained crystal's, and the bare levels the strained film's.", "bare_work_function_eV": 5.28}, "fit": "5 cells of NbAu₂(11-20) on 2 of Zn₃Mo₂O₉(001), with [1-100] along [100], in 109.5 Å² and 243 atoms; the film is strained by +3.8% and −4.1% in the plane and +0.9% along its normal", "values": {"electron_barrier_eV": 1.63, "hole_barrier_eV": 2.78, "work_of_separation_J_per_m2": 1.66, "shortest_distance_across_A": 1.96, "interface_dipole_eV": 0.45}, "standard_errors": {}, "definitions": {"electron_barrier_eV": "The substrate's conduction edge less the Fermi level.", "hole_barrier_eV": "The Fermi level less the substrate's valence edge.", "work_of_separation_J_per_m2": "The energy to part the interface into two relaxed slabs, with the film still strained.", "shortest_distance_across_A": "The shortest distance between an atom of the substrate and one of the film.", "interface_dipole_eV": "How far joining raises the film's levels against the substrate's, from where a common vacuum level puts them."}, "search": ["the learned potential PET-MAD, with D3's dispersion, relaxed 30 placings of 3 pairs of endings, and has a work of separation of 1.67 J/m² for this one", "Zn₃Mo₂O₉ ends, before relaxing and in one cell of its face, in O, Zn₂O₄ at 0.4 Å, Mo₂O at 0.9 Å, O₂ at 2.4 Å", "NbAu₂ ends, before relaxing and in one cell of its face, in NbAu₂, NbAu₂ at 2.3 Å"], "other_endings": ["in the same DFT with Zn₃Mo₂O₉ ending in O₂, Mo₂O at 1.9 Å, Zn₂O₄ at 2.4 Å, O at 2.8 Å (the cut goes through a plane of O₃, and leaves it partly filled, with O₂), which ranks 0.18 J/m² behind: electron barrier 1.83 eV, hole barrier 2.57 eV, dipole −1.07 eV and work of separation 1.45 J/m², with a bare ionisation energy of 8.92 eV for Zn₃Mo₂O₉ and Nb–O nearest across (its joined cell's furthest atom, of O, moved 1.71 Å; less sure, for a rearranged joined cell)", "in the same DFT with Zn₃Mo₂O₉ ending in Zn₂O₂, O at 1.2 Å, Zn₂O₄ at 1.6 Å, Mo₂O at 2.1 Å, which ranks 0.30 J/m² behind: electron barrier 1.15 eV, hole barrier 3.26 eV, dipole +1.23 eV and work of separation 1.36 J/m², with a bare ionisation energy of 7.30 eV for Zn₃Mo₂O₉ and Nb–O nearest across (its joined cell's furthest atom, of O, moved 2.64 Å; less sure, for a rearranged joined cell and the start of a reaction or of mixing)"], "bonding": "shortest distance across 1.96 Å (Nb–O, the film's atom first); contacts within 1.17 times their covalent radii and 0.7 Å of both atoms' shortest: Nb–O 4.6 per nm² at 1.96–2.03 Å, Au–Zn 9.1 per nm² at 2.51–2.92 Å, Au–Mo 2.7 per nm² at 3.23–3.31 Å", "structure": {"cell_A": [[0.0, 7.721, 0.0], [-14.182, 0.0, 0.0], [0.0, 0.0, 46.08]], "symbols": "O Zn Zn O O O O Zn O O Zn O Mo Mo O O O O Mo Mo O Zn O O Zn O O O O Zn Zn O O O O Zn O O Zn O Mo Mo O O O O Mo Mo O Zn O O Zn O O O O Zn Zn O O O O Zn O O Zn O Mo Mo O O O O Mo Mo O Zn O O Zn O O O O Zn Zn O O O O Zn O O Zn O Mo Mo O O O O Mo Mo O Zn O O Zn O O O O Zn Zn O O O O Zn O O Zn O Mo Mo O O O O Mo Mo O Zn O O Zn O O O O Zn Zn O O O O Zn O O Zn O Mo Mo O O O O Mo Mo O Zn O O Zn O O O Nb Au Au Nb Au Au Nb Au Au Nb Au Au Nb Au Au Nb Au Au Nb Au Au Nb Au Au Nb Au Au Nb Au Au Nb Au Au Nb Au Au Nb Au Au Nb Au Au Nb Au Au Nb Au Au Nb Au Au Nb Au Au Nb Au Au Nb Au Au Nb Au Au Nb Au Au Nb Au Au Nb Au Au Nb Au Au", "substrate_atoms": 168, "positions_from_the_learned_potential_A": [[-1.77, 3.38, 6.89], [-3.55, 3.96, 7.05], [-7.09, 3.96, 7.05], [-5.32, 4.56, 6.97], [-1.78, 0.16, 8.02], [-6.76, 2.29, 8.32], [-3.88, 2.29, 8.32], [-1.77, 2.07, 8.32], [-0.33, 5.46, 8.53], [-3.22, 5.46, 8.53], [-5.32, 5.65, 8.57], [-5.32, 7.57, 8.73], [-1.78, 6.41, 8.96], [-5.32, 1.56, 9.06], [-1.77, 2.2, 10.29], [-5.32, 5.05, 10.45], [-1.77, 6.8, 10.67], [-5.32, 1.8, 10.8], [-1.77, 2.43, 12.02], [-5.32, 5.43, 12.16], [-1.77, 4.16, 12.32], [-1.77, 6.09, 12.49], [-6.75, 6.39, 12.6], [-3.89, 6.39, 12.6], [-5.32, 1.99, 12.73], [-0.34, 1.67, 12.77], [-3.2, 1.67, 12.77], [-5.32, 3.92, 13.07], [-1.77, 7.02, 14.2], [-3.55, 0.07, 14.25], [-7.09, 0.07, 14.25], [-5.32, 0.83, 14.29], [-1.77, 3.94, 15.43], [-6.75, 6.18, 15.73], [-3.89, 6.18, 15.73], [-1.77, 5.86, 15.77], [-0.34, 1.47, 15.89], [-3.21, 1.47, 15.89], [-5.32, 1.77, 16.0], [-5.32, 3.69, 16.18], [-1.77, 2.43, 16.34], [-5.32, 5.43, 16.47], [-1.77, 6.0, 17.71], [-5.32, 1.16, 17.86], [-1.77, 2.8, 18.05], [-5.32, 5.68, 18.21], [-1.77, 6.25, 19.44], [-5.32, 1.53, 19.58], [-1.77, 0.27, 19.74], [-1.77, 2.19, 19.91], [-6.75, 2.49, 20.02], [-3.89, 2.49, 20.02], [-5.32, 5.82, 20.15], [-0.34, 5.5, 20.19], [-3.2, 5.5, 20.19], [-5.32, 0.02, 20.49], [-1.77, 3.13, 21.62], [-3.55, 3.89, 21.67], [-7.09, 3.89, 21.67], [-5.32, 4.66, 21.71], [-1.77, 0.04, 22.84], [-6.79, 2.23, 23.26], [-3.9, 2.21, 23.14], [-1.78, 1.97, 23.17], [-0.34, 5.3, 23.22], [-3.19, 5.37, 23.44], [-5.32, 5.63, 23.36], [-5.35, 7.5, 23.67], [-1.7, 6.27, 23.78], [-5.32, 1.52, 23.95], [-1.8, 2.81, 25.0], [-5.35, 4.28, 24.86], [-1.37, 6.6, 25.5], [-5.2, 1.69, 25.7], [-1.8, 2.33, 26.68], [-5.31, 5.07, 26.42], [-2.42, 3.71, 27.77], [-2.24, 6.8, 27.24], [-6.64, 6.2, 26.44], [-3.86, 6.04, 26.43], [-5.58, 1.29, 27.49], [-0.26, 1.62, 27.09], [-2.9, 0.98, 26.87], [-5.38, 3.85, 27.78], [-8.87, 3.38, 6.89], [-10.64, 3.96, 7.05], [-0.0, 3.96, 7.05], [-12.41, 4.56, 6.97], [-8.87, 0.16, 8.02], [-13.85, 2.29, 8.32], [-10.97, 2.29, 8.32], [-8.87, 2.07, 8.32], [-7.42, 5.46, 8.53], [-10.31, 5.46, 8.53], [-12.41, 5.65, 8.57], [-12.41, 7.57, 8.73], [-8.87, 6.41, 8.96], [-12.41, 1.56, 9.06], [-8.86, 2.2, 10.29], [-12.41, 5.05, 10.45], [-8.86, 6.8, 10.67], [-12.41, 1.8, 10.8], [-8.86, 2.43, 12.02], [-12.41, 5.43, 12.16], [-8.86, 4.16, 12.32], [-8.86, 6.09, 12.49], [-13.84, 6.39, 12.6], [-10.98, 6.39, 12.6], [-12.41, 1.99, 12.73], [-7.43, 1.67, 12.77], [-10.3, 1.67, 12.77], [-12.41, 3.92, 13.07], [-8.86, 7.02, 14.2], [-10.64, 0.07, 14.25], [0.0, 0.07, 14.25], [-12.41, 0.83, 14.29], [-8.86, 3.94, 15.43], [-13.84, 6.18, 15.73], [-10.98, 6.18, 15.73], [-8.86, 5.86, 15.77], [-7.43, 1.47, 15.89], [-10.3, 1.47, 15.89], [-12.41, 1.77, 16.0], [-12.41, 3.69, 16.18], [-8.86, 2.43, 16.34], [-12.41, 5.43, 16.47], [-8.86, 6.0, 17.71], [-12.41, 1.16, 17.86], [-8.86, 2.8, 18.05], [-12.41, 5.68, 18.21], [-8.86, 6.25, 19.44], [-12.41, 1.53, 19.58], [-8.86, 0.27, 19.74], [-8.86, 2.19, 19.91], [-13.84, 2.49, 20.02], [-10.98, 2.49, 20.02], [-12.41, 5.82, 20.15], [-7.43, 5.5, 20.19], [-10.3, 5.5, 20.19], [-12.41, 0.02, 20.49], [-8.86, 3.13, 21.62], [-10.64, 3.89, 21.67], [0.0, 3.89, 21.67], [-12.41, 4.66, 21.71], [-8.86, 0.04, 22.84], [-13.86, 2.22, 23.15], [-10.98, 2.17, 23.04], [-8.88, 1.97, 23.18], [-7.47, 5.36, 23.42], [-10.32, 5.31, 23.25], [-12.42, 5.58, 23.39], [-12.44, 7.46, 23.69], [-8.93, 6.27, 23.79], [-12.4, 1.49, 23.84], [-9.03, 2.82, 25.01], [-12.45, 4.59, 25.12], [-9.21, 6.62, 25.51], [-12.3, 1.84, 25.55], [-8.87, 2.37, 26.69], [-12.43, 5.0, 26.81], [-8.28, 3.75, 27.75], [-8.34, 6.85, 27.23], [-12.41, 6.75, 26.86], [-11.03, 4.25, 27.7], [-12.42, 0.97, 27.28], [-7.63, 1.1, 26.79], [-10.3, 1.51, 27.23], [-13.86, 4.3, 27.71], [-13.88, 4.15, 38.79], [-1.11, 1.68, 39.18], [-1.11, 6.61, 39.19], [-13.88, 0.29, 36.77], [-1.12, 5.48, 36.68], [-1.12, 2.81, 36.68], [-13.88, 4.14, 34.34], [-1.12, 1.59, 34.34], [-1.12, 6.69, 34.34], [-13.87, 0.29, 31.99], [-1.11, 5.51, 31.97], [-1.1, 2.88, 32.03], [-13.85, 4.2, 29.75], [-1.1, 1.51, 29.72], [-1.16, 6.57, 29.49], [-2.53, 4.15, 38.79], [-3.95, 1.68, 39.18], [-3.95, 6.61, 39.19], [-2.54, 0.29, 36.77], [-3.96, 5.48, 36.68], [-3.95, 2.81, 36.68], [-2.53, 4.14, 34.34], [-3.95, 1.59, 34.34], [-3.95, 6.69, 34.34], [-2.52, 0.29, 31.96], [-3.95, 5.46, 31.99], [-3.93, 2.82, 31.99], [-2.5, 4.06, 29.71], [-3.98, 1.48, 29.63], [-3.96, 6.51, 29.49], [-5.37, 4.15, 38.79], [-6.79, 1.68, 39.18], [-6.78, 6.61, 39.19], [-5.37, 0.29, 36.77], [-6.79, 5.48, 36.68], [-6.79, 2.81, 36.68], [-5.37, 4.14, 34.34], [-6.79, 1.59, 34.34], [-6.79, 6.69, 34.34], [-5.36, 0.27, 31.97], [-6.79, 5.49, 31.98], [-6.79, 2.86, 32.03], [-5.38, 4.03, 29.77], [-6.8, 1.5, 29.71], [-6.75, 6.53, 29.47], [-8.2, 4.15, 38.79], [-9.62, 1.68, 39.18], [-9.62, 6.61, 39.19], [-8.21, 0.29, 36.77], [-9.63, 5.48, 36.68], [-9.63, 2.81, 36.68], [-8.21, 4.14, 34.34], [-9.63, 1.59, 34.34], [-9.62, 6.69, 34.34], [-8.22, 0.31, 31.99], [-9.62, 5.53, 31.96], [-9.63, 2.89, 32.03], [-8.21, 4.08, 29.72], [-9.66, 1.5, 29.74], [-9.54, 6.56, 29.45], [-11.04, 4.15, 38.79], [-12.46, 1.68, 39.18], [-12.45, 6.61, 39.19], [-11.05, 0.29, 36.77], [-12.47, 5.48, 36.68], [-12.46, 2.81, 36.68], [-11.04, 4.14, 34.34], [-12.46, 1.59, 34.34], [-12.46, 6.69, 34.34], [-11.05, 0.3, 32.0], [-12.45, 5.48, 31.99], [-12.46, 2.86, 32.05], [-11.04, 4.19, 29.75], [-12.47, 1.75, 29.64], [-12.44, 6.79, 29.63]], "relaxed_positions_A": [[-1.77, 3.38, 6.89], [-3.55, 3.96, 7.05], [-7.09, 3.96, 7.05], [-5.32, 4.56, 6.97], [-1.78, 0.16, 8.02], [-6.76, 2.29, 8.32], [-3.88, 2.29, 8.32], [-1.77, 2.07, 8.32], [-0.33, 5.46, 8.53], [-3.22, 5.46, 8.53], [-5.32, 5.65, 8.57], [-5.32, 7.57, 8.73], [-1.78, 6.41, 8.96], [-5.32, 1.56, 9.06], [-1.77, 2.2, 10.29], [-5.32, 5.05, 10.45], [-1.77, 6.8, 10.67], [-5.32, 1.8, 10.8], [-1.77, 2.43, 12.02], [-5.32, 5.43, 12.16], [-1.77, 4.16, 12.32], [-1.77, 6.09, 12.49], [-6.75, 6.39, 12.6], [-3.89, 6.39, 12.6], [-5.32, 1.99, 12.73], [-0.34, 1.67, 12.77], [-3.2, 1.67, 12.77], [-5.32, 3.92, 13.07], [-1.77, 7.02, 14.2], [-3.55, 0.07, 14.25], [-7.09, 0.07, 14.25], [-5.32, 0.83, 14.29], [-1.77, 3.94, 15.43], [-6.75, 6.18, 15.73], [-3.89, 6.18, 15.73], [-1.77, 5.86, 15.77], [-0.34, 1.47, 15.89], [-3.21, 1.47, 15.89], [-5.32, 1.77, 16.0], [-5.32, 3.69, 16.18], [-1.77, 2.43, 16.34], [-5.32, 5.43, 16.47], [-1.77, 6.0, 17.71], [-5.32, 1.16, 17.86], [-1.77, 2.8, 18.05], [-5.32, 5.68, 18.21], [-1.77, 6.25, 19.44], [-5.32, 1.53, 19.58], [-1.77, 0.27, 19.74], [-1.77, 2.19, 19.91], [-6.75, 2.49, 20.02], [-3.89, 2.49, 20.02], [-5.32, 5.82, 20.15], [-0.34, 5.5, 20.19], [-3.2, 5.5, 20.19], [-5.32, 0.02, 20.49], [-1.77, 3.13, 21.62], [-3.55, 3.89, 21.67], [-7.09, 3.89, 21.67], [-5.32, 4.66, 21.71], [-1.77, 0.04, 22.84], [-6.77, 2.16, 23.22], [-3.88, 2.18, 23.21], [-1.78, 1.97, 23.19], [-0.33, 5.3, 23.2], [-3.17, 5.33, 23.39], [-5.31, 5.57, 23.4], [-5.31, 7.47, 23.63], [-1.7, 6.25, 23.76], [-5.32, 1.47, 23.99], [-1.71, 2.81, 24.98], [-5.37, 4.1, 24.79], [-1.37, 6.6, 25.46], [-5.3, 1.53, 25.76], [-1.81, 2.3, 26.66], [-5.31, 4.94, 26.33], [-2.46, 3.64, 27.78], [-2.32, 6.73, 27.18], [-6.64, 6.07, 26.25], [-3.86, 5.89, 26.23], [-5.5, 0.75, 27.54], [-0.3, 1.61, 27.19], [-2.92, 0.95, 26.77], [-5.37, 3.78, 27.77], [-8.87, 3.38, 6.89], [-10.64, 3.96, 7.05], [-0.0, 3.96, 7.05], [-12.41, 4.56, 6.97], [-8.87, 0.16, 8.02], [-13.85, 2.29, 8.32], [-10.97, 2.29, 8.32], [-8.87, 2.07, 8.32], [-7.42, 5.46, 8.53], [-10.31, 5.46, 8.53], [-12.41, 5.65, 8.57], [-12.41, 7.57, 8.73], [-8.87, 6.41, 8.96], [-12.41, 1.56, 9.06], [-8.86, 2.2, 10.29], [-12.41, 5.05, 10.45], [-8.86, 6.8, 10.67], [-12.41, 1.8, 10.8], [-8.86, 2.43, 12.02], [-12.41, 5.43, 12.16], [-8.86, 4.16, 12.32], [-8.86, 6.09, 12.49], [-13.84, 6.39, 12.6], [-10.98, 6.39, 12.6], [-12.41, 1.99, 12.73], [-7.43, 1.67, 12.77], [-10.3, 1.67, 12.77], [-12.41, 3.92, 13.07], [-8.86, 7.02, 14.2], [-10.64, 0.07, 14.25], [0.0, 0.07, 14.25], [-12.41, 0.83, 14.29], [-8.86, 3.94, 15.43], [-13.84, 6.18, 15.73], [-10.98, 6.18, 15.73], [-8.86, 5.86, 15.77], [-7.43, 1.47, 15.89], [-10.3, 1.47, 15.89], [-12.41, 1.77, 16.0], [-12.41, 3.69, 16.18], [-8.86, 2.43, 16.34], [-12.41, 5.43, 16.47], [-8.86, 6.0, 17.71], [-12.41, 1.16, 17.86], [-8.86, 2.8, 18.05], [-12.41, 5.68, 18.21], [-8.86, 6.25, 19.44], [-12.41, 1.53, 19.58], [-8.86, 0.27, 19.74], [-8.86, 2.19, 19.91], [-13.84, 2.49, 20.02], [-10.98, 2.49, 20.02], [-12.41, 5.82, 20.15], [-7.43, 5.5, 20.19], [-10.3, 5.5, 20.19], [-12.41, 0.02, 20.49], [-8.86, 3.13, 21.62], [-10.64, 3.89, 21.67], [0.0, 3.89, 21.67], [-12.41, 4.66, 21.71], [-8.86, 0.04, 22.84], [-13.85, 2.19, 23.08], [-10.98, 2.18, 23.05], [-8.86, 1.97, 23.18], [-7.47, 5.33, 23.38], [-10.31, 5.3, 23.22], [-12.41, 5.53, 23.44], [-12.41, 7.44, 23.65], [-8.93, 6.26, 23.76], [-12.4, 1.46, 23.83], [-8.96, 2.77, 24.99], [-12.43, 4.53, 25.14], [-9.22, 6.6, 25.48], [-12.37, 1.79, 25.54], [-8.84, 2.32, 26.68], [-12.44, 5.05, 26.82], [-8.23, 3.7, 27.75], [-8.31, 6.73, 27.2], [-12.42, 6.79, 26.71], [-10.94, 4.38, 27.63], [-12.43, 0.97, 27.33], [-7.66, 1.0, 26.83], [-10.32, 1.59, 27.24], [-13.95, 4.4, 27.63], [-13.87, 4.41, 38.76], [-1.11, 1.94, 39.16], [-1.1, 6.87, 39.16], [-13.87, 0.55, 36.74], [-1.11, 5.74, 36.65], [-1.11, 3.07, 36.65], [-13.87, 4.4, 34.31], [-1.11, 1.85, 34.31], [-1.11, 6.95, 34.31], [-13.86, 0.55, 32.02], [-1.11, 5.75, 31.94], [-1.09, 3.13, 31.97], [-13.82, 4.39, 29.65], [-1.07, 1.65, 29.73], [-1.21, 6.73, 29.44], [-2.52, 4.41, 38.76], [-3.94, 1.94, 39.16], [-3.94, 6.87, 39.16], [-2.53, 0.55, 36.74], [-3.95, 5.74, 36.65], [-3.94, 3.07, 36.65], [-2.52, 4.4, 34.31], [-3.94, 1.85, 34.31], [-3.94, 6.95, 34.31], [-2.48, 0.57, 32.07], [-3.94, 5.81, 31.88], [-3.93, 3.14, 31.97], [-2.52, 4.24, 29.65], [-3.96, 1.58, 29.75], [-3.99, 6.65, 29.24], [-5.36, 4.41, 38.76], [-6.78, 1.94, 39.16], [-6.77, 6.87, 39.16], [-5.36, 0.55, 36.74], [-6.78, 5.74, 36.65], [-6.78, 3.07, 36.65], [-5.36, 4.4, 34.31], [-6.78, 1.85, 34.31], [-6.78, 6.95, 34.31], [-5.36, 0.59, 32.12], [-6.78, 5.8, 31.9], [-6.79, 3.15, 31.99], [-5.37, 4.24, 29.69], [-6.77, 1.61, 29.77], [-6.73, 6.67, 29.3], [-8.19, 4.41, 38.76], [-9.61, 1.94, 39.16], [-9.61, 6.87, 39.16], [-8.2, 0.55, 36.74], [-9.62, 5.74, 36.65], [-9.62, 3.07, 36.65], [-8.2, 4.4, 34.31], [-9.62, 1.85, 34.31], [-9.62, 6.95, 34.31], [-8.25, 0.57, 32.07], [-9.62, 5.76, 31.94], [-9.63, 3.13, 31.97], [-8.18, 4.24, 29.65], [-9.66, 1.65, 29.73], [-9.51, 6.73, 29.42], [-11.03, 4.41, 38.76], [-12.45, 1.94, 39.16], [-12.44, 6.87, 39.16], [-11.04, 0.55, 36.74], [-12.46, 5.74, 36.65], [-12.45, 3.07, 36.65], [-11.03, 4.4, 34.31], [-12.45, 1.85, 34.31], [-12.45, 6.95, 34.31], [-11.05, 0.55, 32.02], [-12.45, 5.74, 31.97], [-12.45, 3.12, 32.02], [-11.08, 4.39, 29.65], [-12.45, 1.88, 29.68], [-12.45, 6.92, 29.55]], "largest_force_eV_per_A": 0.06}, "notes_on_the_results": {"warnings": ["The joined cell has rearranged, moving an atom of O in Zn₃Mo₂O₉ by 2.0 Å, and another search could end elsewhere.", "The crystals have begun to react or mix, and the values include that. These atoms have lost at least half of their shortest bonds to their own crystal, and are bonded to the other: 4 O of Zn₃Mo₂O₉ (from Zn to Nb) and 1 Zn of Zn₃Mo₂O₉ (from O to Au)."]}, "run_times": ["structure search with the learned potential PET-MAD and D3 (243 atoms): 746 s on 16 vCPUs (Intel Xeon).", "r²SCAN+rVV10 potentials and edges of a bulk crystal in our DFT code (28 atoms): 9 s on 16 vCPUs (AMD EPYC).", "HSE06 band edges of a bulk crystal in our DFT code (28 atoms): 12 s on 60 vCPUs (AMD EPYC).", "r²SCAN+rVV10 relaxation of a slab in our DFT code, 7 runs (75 to 243 atoms): 77 to 3,566 s each on 16 vCPUs (Intel Xeon).", "r²SCAN+rVV10 single point of a slab in our DFT code, 3 runs (243 atoms): 268 to 376 s each on 60 vCPUs (Intel Xeon).", "r²SCAN+rVV10 single point of a slab in our DFT code, 4 runs (75 to 168 atoms): 113 to 242 s each on 16 vCPUs (Intel Xeon)."]}